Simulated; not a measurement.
{"formula": "Sc4RuRh3", "space_group": "I4/mmm", "property": "orbital make-up of the electronic states", "method": {"name": "r²SCAN, with Löwdin's projections of the states", "program": "our DFT code", "known_error": "In our tests on 61 crystals, our DFT code and VASP agreed within 0.05 eV on a centre and 1 point on a share nine times in ten, but another choice of orbitals often changes a share by 10 to 60% of itself, and typically moves a centre by 0.1 eV, or by 0.3 for an early metal's d and 0.7 for a metal's p."}, "notes": ["Our DFT code projects the states on free atoms' orbitals, made orthogonal by Löwdin's method, and our own script averages over energy, so counts and shares are approximate.", "A shell's centre is the mean energy of the middle 80% of its filled states, over all its element's atoms, and its marks are the means around their 10% and 90% points. Its count includes its share of the bonds, so a formally empty shell has one too.", "Energies are from the Fermi level, and states are counted down to −12 eV, or −17 for Sc 3d. A shell may have gaps between its marks, so its centre is a mean and needn't be a level. Weight in a distant band can pull a mark far out, and the centre too.", "Densities of states are of both spins, and are converged to about 5%, except beside narrow peaks and in dips. Those at the Fermi level are averaged over about 0.1 eV, so beside a steep edge they take in its tail.", "The rest of the states lies in shells that aren't named, such as most elements' outer s, or in no orbital, as between the atoms. Most metals' empty p shells aren't projected on, so their neighbours' counts and shares take in part of that weight.", "The d shell of Sc is wide enough to take in part of the neighbours' states, so its weight in the filled states and at the Fermi level can be too high."], "caution": "The crystal's structure or ground state is in some doubt; see the notes after the results.", "values": {"filled_shells": {"Sc 3d": {"electrons_per_atom": 1.8, "centre_eV": -2.3, "lower_mark_eV": -3.8, "upper_mark_eV": -0.5}, "Ru 4d": {"electrons_per_atom": 7.6, "centre_eV": -1.88, "lower_mark_eV": -3.4, "upper_mark_eV": -1.0}, "Rh 4d": {"electrons_per_atom": 8.4, "centre_eV": -2.64, "lower_mark_eV": -3.7, "upper_mark_eV": -1.4}}, "states_at_the_fermi_level_per_eV_per_atom": 0.3, "mean_states_per_eV_per_atom_in_ranges_from_the_fermi_level": {"−1.5 to 0 eV": 0.8, "−0.3 to 0 eV": 0.4, "0 to 0.3 eV": 0.23, "0 to 1.5 eV": 0.47}, "shares_at_the_fermi_level_percent": {"Sc 3d": 42, "Rh 4d": 17, "Ru 4d": 7, "the rest": 34}, "states_at_the_fermi_level_per_eV_per_atom_of_its_element": {"Sc 3d": 0.25, "Ru 4d": 0.17, "Rh 4d": 0.13}}, "structure": {"cell": {"a": 4.531, "c": 12.81}, "sites": [["Sc", "8g", 0, 0.5, 0.1236], ["Ru", "2a", 0, 0, 0], ["Rh", "2b", 0, 0, 0.5], ["Rh", "4e", 0, 0, 0.25]], "relaxed_in": "r²SCAN", "starting_structure": "a guess, made by putting other elements into another crystal's structure, and relaxing or resizing it with learned potentials"}, "ground_state": {"method": "r²SCAN", "program": "our DFT code", "energy_above_hull_meV_per_atom": 0, "magnetic_order": "none"}, "notes_on_the_results": {"notes": ["Within 1.5 eV of the Fermi level the density of states, per eV and atom and averaged over about 0.1 eV, is highest (1.82) at the lower end of that range. Within 1.5 eV of the Fermi level it is lowest (0.19) at +0.40 eV.", "The remaining notes are on the crystal's structure and ground state.", "Learned potentials relaxed some other structures of this formula and put them higher, and DFT didn't calculate them, so one may still be lower."]}, "run_times": {"this_property": ["Our DFT code, r²SCAN single point with density of states (8 atoms, 8×8×8 k-mesh, 15×15×15 k-mesh for the density of states): 15 s on 16 vCPUs (AMD EPYC)."]}}